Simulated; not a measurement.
{"property": "local vibrational modes of a defect", "host": "zinc-blende InP", "formula": "InP", "defect": "C on a site of P paired with an interstitial H", "symbol": "C_P–H_i", "charge": "0", "space_group_of_the_host": "F-43m", "series": ["Local modes of an interstitial H paired with another defect, in zinc-blende InP", "Local modes of C_P–H_i in zinc-blende InP, by charge", "Local modes of C_P–H_i(0) across hosts"], "method": "Every value is calculated by DFT, and not measured, in the plane-wave PAW program VASP 6.6.1, and is in the meta-GGA r²SCAN unless it's under another method's name. The cell has 64 sites, on the lattice of r²SCAN in our DFT code, with a shifted 2×2×2 k-mesh, a cutoff of 500 eV and the PAW files C_GW_new, H_GW, In_d and P_GW. Each run began with a rough one in PBEsol. The form and spin that it starts from were the lowest at this charge in HSE06, in a search of many sites, shapes and spins in our DFT code, on an earlier build, in which this charge is stable for some Fermi levels. That leaves out states whose carrier spreads into the host's bands. Such a search misses a lower form in about 4% of cases. r²SCAN relaxed that start, and moved each light atom (H#1 and C#2) by ±0.02 Å along three axes. The other force constants began as the perfect supercell's in r²SCAN, with guessed springs for new bonds. Those that a local mode needs were then calculated, by further moves along it, until at least 95% of it lay along calculated moves. That analysis is by our own code. To compare methods, r²SCAN, the screened hybrid HSE06 and the GGAs PBEsol and RPBE were each set to relax the defect in a cell of 64 sites with one k-point, and to move it there along the highest of those modes, up to three (only the highest of a degenerate set), allowing for a small change in their shape. All keep that one lattice. Each method's own would change its values. A stretch's anharmonic levels solve Schrödinger's equation on r²SCAN's curve along that mode alone. That leaves out its coupling to bends, rotation and the neighbours' own motion, which matters most for H between two atoms or in a strong hydrogen bond. There is no dispersion term, spin–orbit coupling, temperature or zero-point expansion of the lattice.", "lab_check": "For modes of H, r²SCAN passed a check against 43 measured lines, mostly stretches, in Si, Ge, III–V and II–VI compounds and oxides. Taking the anharmonic fundamental where one is given, it was 3.3% off on average and 12% at worst, and its changes between defects in one host were 15% off, with the right sign in all 61 that were over 3%. Ten of those stretches have only a harmonic value, which was 5% too high on average. With the same anharmonic shifts, HSE06 was about 4% off (mostly too high), PBEsol 6% (mostly too low) and RPBE 3%. For modes of heavier atoms, r²SCAN passed a check against 45 measured lines in semiconductors, with none in an oxide. It found no mode for one. Its harmonic values of the rest were 2.0% off on average and 9% at worst, and its changes between defects in one host were 8% off, with the right sign in 269 of the 270 that were over 3%. HSE06 was about 2% off, and PBEsol and RPBE 3 to 4% too low. Over both H and heavier atoms, 45 isotope shifts were 4.6% off. Most of the measured lines were read in abstracts, reviews and tables, and no mode in a gap of the host's bands was among them.", "known_error": "No larger cell was tried in this host. In silicon, a cell of this size with this k-mesh mostly gave wavenumbers up to 3% lower than one of 216 sites, and another structure for H beside Pt or Ag. Harder PAW files at 950 eV changed 115 defects' modes by 0.5% on average and 7% at most. Moving every atom changed three defects' by at most 0.2%. A mode near a band's edge can count as local in one cell and not in another, and one can be missed if it's weakly localised, above all in a gap, or if it lies mostly on a displaced neighbour. Under 1,000 cm⁻¹ HSE06's values, which come from its forces, are now and then rough. ", "definitions": "A local mode here lies outside the perfect crystal's phonon bands (over 1% above their top, or in a gap and 2.5% clear of them), and has at least 30% of its kinetic energy on the light atoms and their neighbours. The defect's other atoms may have modes of their own, which are given apart, and only where they were calculated and lie over 2% above the bands. The point group is that of the atoms within about 3 Å of the defect, to 0.05 Å. Modes that it makes degenerate are given as one, at their mean, since the cell's shape and its k-points can split them, and can lower the point group too. Wavenumbers are harmonic unless they're called anharmonic, and are for each element's commonest isotope. Whether a mode shows in infrared absorption or Raman scattering isn't calculated. A light atom's force constants and own wavenumbers are with every other atom held, along its three principal axes, and aren't lines of a spectrum. Its quartiles are those of the wavenumbers among which its kinetic energy along that axis is shared once all atoms move. Inside the host's bands these are rough, since they rest mostly on the perfect crystal's force constants, and are no sharp lines. A small v is a vacancy.", "structure_in_r²SCAN": {"shape": "One H lies between the sites, with 1 C at 1.11 Å and 1 In at 2.25 Å. One C lies on a 4-fold site of P, with 1 H at 1.11 Å and 3 In at 2.22 Å. Those two atoms are 1.11 Å apart.", "point_group": "C3v", "atoms_Å": {"H#1": "0.000 0.000 0.000", "C#2": "-0.644 -0.641 0.641", "In#3": "0.784 -1.840 1.841", "In#4": "-1.842 -1.840 -0.787", "In#5": "-1.842 0.788 1.840"}, "largest_force_left_eV/Å": 0.007}, "electrons_in_r²SCAN": {"net_spin_μB": 0, "least_gap_within_one_spin_at_the_k_point_eV": 1.93, "energies_of_other_net_spins_above_it_unrelaxed_with_64_sites_and_one_k_point_eV": {"2 μB": 1.9}}, "top_of_the_host's_phonon_bands_in_r²SCAN": "341 cm⁻¹, from the force constants of a perfect cell of 216 sites. Those lack the long-range field of the longest longitudinal optical waves, which may lie higher, or in a gap. Without that field a gap among the optical bands can also close, and a mode in it then isn't listed.", "local_modes": [{"r²SCAN_wavenumber_cm⁻¹": 2841, "degeneracy": 1, "lies": "732% above the host's phonon bands", "motion": "It mainly stretches C#2–H#1.", "shares_of_its_kinetic_energy": {"H#1": 0.93, "C#2": 0.07}, "moves_for_a_longest_of_1": {"H#1": "0.58 0.58 -0.58", "C#2": "-0.05 -0.05 0.05"}, "changes_of_bonds_with_those_moves": {"H#1–C#2": 1.08}, "direction_of_H#1's_move": "0° from a ⟨111⟩ direction", "isotopes_in_r²SCAN": [{"change": "D in place of H at H#1", "wavenumber_cm⁻¹": 2081, "shift_cm⁻¹": -759.9, "ratio_of_H's_to_D's": 1.365}, {"change": "¹³C in place of ¹²C at C#2", "wavenumber_cm⁻¹": 2833, "shift_cm⁻¹": -7.8}], "anharmonic_in_r²SCAN": {"fundamental_cm⁻¹": 2703, "change_from_the_harmonic_%": -4.9, "first_overtone_cm⁻¹": 5274, "fundamental_with_D_cm⁻¹": 2006, "ratio_of_H's_to_D's": 1.347, "change_in_C#2–H#1_in_Å_and_energy_in_eV": ["-0.288 2.168", "-0.144 0.388", "0.000 0.000", "0.144 0.215", "0.288 0.663", "0.431 1.187"]}, "by_method_with_64_sites_and_one_k_point_cm⁻¹": {"r²SCAN": 2864, "HSE06": 2922, "PBEsol": 2799, "RPBE": 2851, "r²SCAN with harder PAW files at 950 eV": 2855}, "methods'_range_as_%_of_their_mean": 4.3}, {"r²SCAN_wavenumber_cm⁻¹": 684, "degeneracy": 2, "split_in_this_cell_into_cm⁻¹": [684, 683], "lies": "100% above the host's phonon bands", "motion": "H#1 moves across its bond to C#2: a bend, or wag.", "shares_of_its_kinetic_energy": {"H#1": 0.76, "C#2": 0.23}, "isotopes_in_r²SCAN": [{"change": "D in place of H at H#1", "no_value": "It then mixes with other modes, or no longer counts as local."}, {"change": "¹³C in place of ¹²C at C#2", "wavenumber_cm⁻¹": 678, "shift_cm⁻¹": -5.7}], "by_method_with_64_sites_and_one_k_point_cm⁻¹": {"r²SCAN": 689, "HSE06": 706, "PBEsol": 685, "RPBE": 683, "r²SCAN with harder PAW files at 950 eV": 695}, "methods'_range_as_%_of_their_mean": 3.3}, {"r²SCAN_wavenumber_cm⁻¹": 518, "degeneracy": 2, "split_in_this_cell_into_cm⁻¹": [518, 518], "lies": "52% above the host's phonon bands", "shares_of_its_kinetic_energy": {"C#2": 0.71, "H#1": 0.23}, "isotopes_in_r²SCAN": [{"change": "D in place of H at H#1", "wavenumber_cm⁻¹": 432, "shift_cm⁻¹": -85.9, "ratio_of_H's_to_D's": 1.199}, {"change": "¹³C in place of ¹²C at C#2", "wavenumber_cm⁻¹": 503, "shift_cm⁻¹": -15.1}], "by_method_with_64_sites_and_one_k_point_cm⁻¹": {"r²SCAN": 514, "HSE06": 535, "PBEsol": 509, "RPBE": 513, "r²SCAN with harder PAW files at 950 eV": 527}, "methods'_range_as_%_of_their_mean": 4.9}, {"r²SCAN_wavenumber_cm⁻¹": 410, "degeneracy": 1, "lies": "20% above the host's phonon bands", "shares_of_its_kinetic_energy": {"C#2": 0.81, "H#1": 0.06}, "moves_for_a_longest_of_1": {"H#1": "0.55 0.55 -0.55", "C#2": "0.58 0.58 -0.58"}, "changes_of_bonds_with_those_moves": {"C#2–In#4": 0.29, "C#2–In#5": 0.29, "C#2–In#3": 0.29}, "direction_of_C#2's_move": "0° from a ⟨111⟩ direction", "isotopes_in_r²SCAN": [{"change": "D in place of H at H#1", "wavenumber_cm⁻¹": 398, "shift_cm⁻¹": -12.0, "ratio_of_H's_to_D's": 1.03}, {"change": "¹³C in place of ¹²C at C#2", "wavenumber_cm⁻¹": 398, "shift_cm⁻¹": -12.9}]}], "light_atoms_in_r²SCAN": [{"atom": "H#1", "neighbours_Å": {"C#2": 1.112}, "principal_axes": [{"axis": "-0.58 -0.58 0.58", "force_constant_eV/Å²": 27.8, "own_wavenumber_cm⁻¹": 2740, "quartiles_cm⁻¹": [2840, 2840, 2840]}, {"axis": "0.08 0.66 0.74", "force_constant_eV/Å²": 1.54, "own_wavenumber_cm⁻¹": 645, "quartiles_cm⁻¹": [680, 680, 680]}, {"axis": "-0.81 0.48 -0.34", "force_constant_eV/Å²": 1.54, "own_wavenumber_cm⁻¹": 644, "quartiles_cm⁻¹": [680, 680, 680]}], "harmonic_zero_point_energy_saved_by_D_meV": 71}, {"atom": "C#2", "neighbours_Å": {"H#1": 1.112, "In#4": 2.217, "In#5": 2.217, "In#3": 2.217}, "principal_axes": [{"axis": "-0.58 -0.58 0.58", "force_constant_eV/Å²": 31.7, "own_wavenumber_cm⁻¹": 848, "quartiles_cm⁻¹": [410, 410, 410]}, {"axis": "-0.07 0.74 0.67", "force_constant_eV/Å²": 13.3, "own_wavenumber_cm⁻¹": 549, "quartiles_cm⁻¹": [520, 520, 520]}, {"axis": "-0.81 0.35 -0.47", "force_constant_eV/Å²": 13.3, "own_wavenumber_cm⁻¹": 549, "quartiles_cm⁻¹": [520, 520, 520]}]}], "bonds_by_method_with_64_sites_and_one_k_point_Å": {"H#1–C#2": {"r²SCAN": 1.11, "HSE06": 1.106, "PBEsol": 1.121, "RPBE": 1.113, "r²SCAN with harder PAW files at 950 eV": 1.108}}, "host_crystal": {"primitive_cell_Å": ["2.9534 -2.9534 0.0000", "-2.9534 0.0000 -2.9533", "2.9534 2.9534 0.0000"], "supercell_matrices": {"64 sites": [[-2, -4, -2], [-2, 0, 2], [-2, 0, -2]]}}, "run_times": ["r²SCAN relaxation, force constants and local modes, in VASP, in the small cell, on a 2×2×2 k-mesh (65 atoms): 6,564 s on 32 vCPUs (AMD EPYC).", "r²SCAN relaxation and displacements, in VASP, in the small cell (65 atoms): 1,052 s on 16 vCPUs (AMD EPYC).", "HSE06 relaxation and displacements, in VASP, in the small cell (65 atoms): 3,147 s on 32 vCPUs (AMD EPYC).", "PBEsol relaxation and displacements, in VASP, in the small cell (65 atoms): 678 s on 16 vCPUs (AMD EPYC).", "RPBE relaxation and displacements, in VASP, in the small cell (65 atoms): 594 s on 16 vCPUs (AMD EPYC).", "r²SCAN relaxation and displacements, in VASP, in the small cell, with harder PAW files at 950 eV, begun again by direct minimisation as density mixing had failed (65 atoms): 19,936 s on 16 vCPUs (Intel Xeon).", "r²SCAN single point at another spin, in VASP, in the small cell (65 atoms): 218 s on 16 vCPUs (AMD EPYC)."]}